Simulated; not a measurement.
{"formula": "YNiIO6", "space_group": "P312", "property": "effective masses", "method": {"name": "r²SCAN without spin–orbit coupling or phonons, as the bare bands' conductivity masses, averaged over each edge's carriers at 300 K", "program": "The DFT code and BoltzTraP2 26.3.1", "known_error": "We have no test on magnets or on bands as narrow as its holes', whose masses depend strongly on the functional, and whose real carriers often hop as small polarons."}, "notes": ["A carrier's mass is the harmonic mean over directions.", "The distance to the next band is the least at one k-point, among the states within 0.1 eV of the edge.", "The masses are averaged over magnetic domains.", "The moments are held in their order, which a real crystal may have lost at 300 K. Another order, even of nearly the same energy, can halve or double a heavy mass.", "The remaining notes are on the crystal's structure and ground state.", "r²SCAN can choose the wrong magnetic order, or give one to a crystal that really has none."], "caution": "Some of these results are doubtful; see the notes after them.", "values": {"electron_mass_mₑ": 0.72, "electron_masses_by_direction_mₑ": {"in the ab plane": 0.79, "along c": 0.62}, "electron_density_of_states_mass_mₑ": 0.69, "effective_density_of_conduction_states_at_300_K_per_cm3": 1.4e+19, "distance_to_the_next_conduction_band_of_its_spin_eV": 0.51, "hole_mass_mₑ": 7.7, "hole_masses_by_direction_mₑ": {"in the ab plane": 5.5, "along c": 44}, "hole_density_of_states_mass_mₑ": 8.5, "effective_density_of_valence_states_at_300_K_per_cm3": 6.2e+20, "distance_to_the_next_valence_band_of_its_spin_eV": 0.01}, "structure": {"cell": {"a": 5.129, "c": 4.847}, "sites": [["Y", "1a", 0, 0, 0], ["Ni", "1d", "1/3", "2/3", 0.5], ["I", "1f", "2/3", "1/3", 0.5], ["O", "6l", 0.3708, 0.0234, 0.7194]], "relaxed_in": "r²SCAN", "starting_structure": "a guess, made by putting other elements into another crystal's structure, and relaxing or resizing it with learned potentials"}, "ground_state": {"method": "r²SCAN", "program": "dft", "energy_above_hull_meV_per_atom": 0, "magnetic_order": "antiferromagnetic"}, "notes_on_the_results": {"notes": ["The gap of these bands, 2.32 eV, is well under HSE06's, 3.90, but HSE06 can overstate the gaps of such compounds, so either may be the nearer.", "The magnetic cell is twice as large as the crystal's primitive cell. That folds the bands, so the next band can be the same one, brought from another wavevector.", "The remaining notes are on the crystal's structure and ground state.", "Without a U, the gap in r²SCAN of a compound with moments on an open d shell can be several times too narrow."]}, "run_times": {"this_property": ["r²SCAN single point with band energies, 5 runs (18 atoms, 256 k-points, spin-polarised): from 42 s (bands at 229 k-points) to 2.9 min (bands at 320 k-points) on 16 vCPUs, summing to 8.2 min.", "BoltzTraP2, band interpolation and Boltzmann transport (18 atoms, 14 bands, 558 irreducible k-points): 7 s on 4 vCPUs (AMD EPYC).", "Together these used 2.2 vCPU-hours."]}}